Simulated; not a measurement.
{"material": "Cmcm ZrSi₂(021) on Fd-3m MgAl₂O₄(110)", "family": "metals on semiconductors and insulators", "design": {"substrate": "MgAl2O4", "film": "ZrSi2", "fit": 1}, "method": "One abrupt interface between two stoichiometric slabs in vacuum, at 0 K, with the film strained to the substrate. Indices are on the axes of each space group's standard setting. Each crystal was relaxed beforehand in r²SCAN+rVV10 in VASP. The learned potential PET-MAD ranked its faces and endings, and with D3 chose the arrangement, and but for magnetic metals and some other magnets set the film's thinning and inner displacements and each slab's far face, which DFT holds as they are. r²SCAN+rVV10 in our DFT code (PAW, 480 eV, dipole correction) relaxed up to 6 Å on each side of the interface, and the same atoms of each slab alone, for up to three pairs of endings. The values are those of the pair with the highest work of separation less the cost of its two cuts, which is the potential's less what the bare slabs gain in DFT. Band edges are those of the unstrained bulk crystals in HSE06, plus any spin–orbit shift from r²SCAN in VASP, lined up by the atoms' potentials in each slab's middle, and followed to the interface along any field there.", "check_against_measurements": {"summary": "The barriers were compared with published measurements on 249 pairs, whatever face was measured and with a pair's two barriers related by its measured gap, and were 0.45 eV off for electrons and 0.53 for holes (root mean square), with the largest misses on wide gaps. Their differences between two substrates under one metal beat predicting none, though for electrons only narrowly without the gaps of over 5 eV, but those between two metals on one substrate didn't: they were 0.44 eV off against 0.38, though 70% of those measured at 0.2 eV or more had the right sign. The works were compared with those of 62 pairs, mostly from liquid drops on ceramics or glass and then raised by 28% (the median by which the solid metals' calculated surface energies exceed their liquids' measured surface tensions), and were 0.76 J/m² too high on average, most of all on nitrides, SiC and diamond, and their differences were worse than predicting none (1.04 against 0.54 J/m²). The dipole is unchecked. Where two metals' barriers were calculated to differ by 0.65 eV or more, the measured difference was typically a third of that, so a ranking of metals is the calculation's, and may not hold in real contacts. The 25 electron barriers that were calculated at 0.6 eV or less, with 1.5 eV or more for holes, were 0.5 eV too low on average. About a fifth of the library was added after this comparison: most of its magnets, ordered alloys and semimetals, every crystal of over 24 atoms, and those with Pr, Nd or a noble gas. Eleven electron barriers with those metals, seven of them Cr's, were then 0.77 eV off, or 0.43 without Cr on BN, which was 2.2 eV too low. Three more were stopped unfinished.", "properties": {"electron barrier": {"bar": "missed, with an error in a change of substrate of 0.63 eV, against a bar of 0.40 and 1.31 for predicting no change", "least_change_taken_as_resolved": "0.65 eV"}, "hole barrier": {"bar": "missed, with an error in a change of substrate of 0.80 eV, against a bar of 0.40 and 1.71 for predicting no change", "least_change_taken_as_resolved": "0.8 eV"}}, "failed": {"a barrier's change between two metals on one substrate": "an error of 0.44 eV, against a bar of 0.40 and 0.38 for predicting no change", "work of separation": "an error in a change of 1.04 J/m², against a bar of 0.45 and 0.54 for predicting no change"}}, "known_limit": "Against measurements of liquid metals on crystals with a gap, this method's works of separation did worse than predicting no change. They are those of ideal, clean faces, and can be many times the measured ones, above all on diamond, SiC and nitrides. Our DFT code often warns that a k-mesh, which is shifted off Γ, lacks the crystal's symmetry. For 107 bulk crystals with that warning, the HSE06 gaps were within 0.1 eV of VASP's. Its effect on the slabs is untested.", "warnings": ["Nothing tests how far the two crystals would react in time, or whether this interface could be grown. Other faces, endings or oxygen contents can give very different values."], "caution": "Some of these results are doubtful; see the notes after them.", "substrate": {"formula": "MgAl2O4", "space_group": "Fd-3m", "lattice_lengths_A": [8.062, 8.062, 8.062], "face": "(110)", "cells_in_the_ending": 1, "outer_planes_before_relaxing": "AlO, O at 0.3 Å, Mg₂Al₂O₄ at 1.6 Å, Al₂O₂ at 2.9 Å (the cut goes through a plane of Al₂O₂, and leaves it partly filled, with AlO)", "on_the_relaxed_bare_face": "each element's outermost atom lies at a depth of 0.0 Å for O, 0.3 Å for Al and 1.1 Å for Mg", "hse06_gap_eV": 7.27, "r2scan_rvv10_gap_without_spin_orbit_coupling_eV": 6.22, "spin_orbit_coupling_included": false, "bare_ionisation_energy_eV": 8.23, "bare_electron_affinity_eV": 0.96}, "film": {"formula": "ZrSi2", "space_group": "Cmcm", "lattice_lengths_A": [3.682, 14.811, 3.664], "face": "(021)", "cells_in_the_ending": 1, "outer_planes_before_relaxing": "Si, Si at 0.3 Å, Zr₂ at 1.2 Å, Si at 2.0 Å", "on_the_relaxed_bare_face": "each element's outermost atom lies at a depth of 0.0 Å for Si and 1.1 Å for Zr", "note": "The lattice lengths are the unstrained crystal's, and the bare levels the strained film's.", "bare_work_function_eV": 4.9}, "fit": "3 cells of ZrSi₂(021) on 2 of MgAl₂O₄(110), with [31-2] along [1-1-2], in 91.9 Å² and 268 atoms; the film is strained by +3.2% and −2.4% in the plane and −0.4% along its normal", "values": {"electron_barrier_eV": 3.25, "hole_barrier_eV": 4.02, "work_of_separation_J_per_m2": 1.11, "shortest_distance_across_A": 2.21, "interface_dipole_eV": 0.69}, "standard_errors": {}, "definitions": {"electron_barrier_eV": "The substrate's conduction edge less the Fermi level.", "hole_barrier_eV": "The Fermi level less the substrate's valence edge.", "work_of_separation_J_per_m2": "The energy to part the interface into two relaxed slabs, with the film still strained.", "shortest_distance_across_A": "The shortest distance between an atom of the substrate and one of the film.", "interface_dipole_eV": "How far joining raises the film's levels against the substrate's, from where a common vacuum level puts them."}, "search": ["the learned potential PET-MAD, with D3's dispersion, relaxed 32 placings, and has a work of separation of 1.17 J/m² for this one", "MgAl₂O₄ ends, before relaxing and in one cell of its face, in AlO, O at 0.3 Å, Mg₂Al₂O₄ at 1.6 Å, Al₂O₂ at 2.9 Å (the cut goes through a plane of Al₂O₂, and leaves it partly filled, with AlO)", "ZrSi₂ ends, before relaxing and in one cell of its face, in Si, Si at 0.3 Å, Zr₂ at 1.2 Å, Si at 2.0 Å"], "other_endings": [], "bonding": "shortest distance across 2.21 Å (Zr–O, the film's atom first); contacts within 1.17 times their covalent radii and 0.7 Å of both atoms' shortest: Zr–O 4.4 per nm² at 2.21–2.35 Å, Si–Al 2.2 per nm² at 2.45 Å", "structure": {"cell_A": [[5.7, 8.062, 0.0], [-5.7, 8.062, 0.0], [0.0, 0.0, 48.0]], "symbols": "O Al O Mg Mg Al Al O O O O O O Al Al O O Mg Mg Al Al O O O O O O Al Al O O Mg Mg Al Al O O O O O O Al Al O O Mg Mg Al Al O O O O O O Al Al O O Mg Mg Al Al O O O O O O Al Al O O Mg Mg Al Al O O O O O O Al Al O O Mg Mg Al Al O O O O O Al O O Al O Mg Mg Al Al O O O O O O Al Al O O Mg Mg Al Al O O O O O O Al Al O O Mg Mg Al Al O O O O O O Al Al O O Mg Mg Al Al O O O O O O Al Al O O Mg Mg Al Al O O O O O O Al Al O O Mg Mg Al Al O O O O O O Al Al O O Mg Mg Al Al O O O O O Al O Si Si Zr Zr Si Si Si Si Zr Zr Si Si Si Si Zr Zr Si Si Si Si Zr Zr Si Si Si Si Zr Zr Si Si Si Si Zr Zr Si Si Si Si Zr Zr Si Si Si Si Zr Zr Si Si Si Si Zr Zr Si Si Si Si Zr Zr Si Si Si Si Zr Zr Si Si Si Si Zr Zr Si Si", "substrate_atoms": 196, "positions_from_the_learned_potential_A": [[-2.0, 12.61, 7.43], [-2.69, 11.06, 7.76], [-2.77, 9.26, 7.63], [2.95, 5.98, 8.63], [-0.22, 4.13, 8.68], [-4.13, 8.95, 8.91], [-1.53, 8.94, 9.05], [-1.49, 10.8, 9.09], [4.38, 7.2, 8.94], [1.48, 2.97, 8.69], [1.4, 7.17, 8.84], [-2.92, 9.21, 10.25], [0.07, 0.91, 9.97], [0.06, 15.05, 10.12], [-2.83, 11.1, 10.39], [2.86, 4.9, 10.38], [0.0, 5.12, 10.35], [0.01, 1.99, 11.63], [-2.85, 7.97, 11.73], [-1.41, 13.12, 11.67], [1.42, 5.05, 11.66], [1.26, 6.92, 11.66], [1.56, 3.14, 11.69], [4.46, 6.94, 11.68], [-1.56, 11.19, 11.74], [-0.0, 13.21, 12.94], [2.85, 4.93, 12.94], [-2.85, 11.08, 13.1], [-0.0, 15.12, 13.1], [-0.0, 0.9, 13.25], [-2.85, 9.18, 13.25], [2.85, 6.05, 14.52], [-0.0, 12.09, 14.52], [-4.28, 9.07, 14.52], [-1.43, 9.07, 14.52], [-1.58, 10.98, 14.52], [4.43, 7.16, 14.52], [1.58, 2.91, 14.52], [1.27, 7.16, 14.52], [-2.85, 9.18, 15.79], [-0.0, 8.96, 15.79], [-0.0, 7.05, 15.95], [-2.85, 11.08, 15.95], [2.85, 4.93, 16.1], [-0.0, 13.21, 16.1], [-0.0, 10.08, 17.37], [-2.85, 8.06, 17.37], [-1.43, 13.1, 17.37], [1.43, 5.04, 17.37], [1.27, 6.95, 17.37], [1.58, 3.13, 17.37], [4.43, 6.95, 17.37], [-1.58, 11.19, 17.37], [-0.0, 5.15, 18.64], [2.85, 4.93, 18.64], [-2.85, 11.08, 18.8], [-0.0, 7.05, 18.8], [-0.0, 8.96, 18.95], [-2.85, 9.18, 18.95], [2.85, 6.05, 20.22], [0.0, 4.03, 20.22], [-4.28, 9.07, 20.22], [-1.43, 9.07, 20.22], [-1.58, 10.98, 20.22], [4.43, 7.16, 20.22], [1.58, 2.91, 20.22], [1.27, 7.16, 20.22], [-2.85, 9.18, 21.49], [-0.0, 0.9, 21.49], [-0.0, 7.05, 21.65], [-2.85, 11.08, 21.65], [2.85, 4.93, 21.8], [-0.0, 5.15, 21.8], [-0.0, 2.05, 23.05], [-2.85, 7.98, 23.0], [-1.41, 13.11, 23.08], [1.43, 5.04, 23.08], [1.26, 6.92, 23.08], [1.59, 3.15, 23.05], [4.46, 6.94, 23.06], [-1.56, 11.2, 23.03], [-0.0, 5.1, 24.41], [2.88, 4.93, 24.35], [-2.81, 11.12, 24.4], [0.0, 6.96, 24.6], [0.0, 1.12, 24.78], [-2.86, 9.22, 24.48], [2.98, 6.03, 26.01], [-0.0, 4.02, 26.06], [-4.18, 9.06, 25.74], [-1.55, 8.94, 25.73], [-1.46, 10.79, 25.8], [4.38, 7.29, 25.75], [1.63, 2.98, 25.85], [1.38, 7.16, 25.86], [-2.91, 9.2, 27.1], [-2.72, 11.09, 27.11], [-1.97, 12.76, 27.29], [-2.0, 4.55, 7.43], [3.01, 11.06, 7.76], [2.93, 9.26, 7.63], [-2.75, 5.98, 8.63], [-0.22, 12.19, 8.68], [1.57, 8.95, 8.91], [4.17, 8.94, 9.05], [-1.49, 2.74, 9.09], [-1.32, 7.2, 8.94], [1.48, 11.03, 8.69], [-4.3, 7.17, 8.84], [2.78, 9.21, 10.25], [0.07, 8.97, 9.97], [0.06, 6.99, 10.12], [2.87, 11.1, 10.39], [-2.84, 4.9, 10.38], [0.0, 13.18, 10.35], [0.01, 10.05, 11.63], [2.85, 7.97, 11.73], [-1.41, 5.06, 11.67], [1.42, 13.11, 11.66], [-4.44, 6.92, 11.66], [1.56, 11.2, 11.69], [-1.24, 6.94, 11.68], [-1.56, 3.13, 11.74], [-0.0, 5.15, 12.94], [-2.85, 4.93, 12.94], [2.85, 11.08, 13.1], [-0.0, 7.05, 13.1], [0.0, 8.96, 13.25], [2.85, 9.18, 13.25], [-2.85, 6.05, 14.52], [-0.0, 4.03, 14.52], [1.43, 9.07, 14.52], [4.28, 9.07, 14.52], [-1.58, 2.91, 14.52], [-1.27, 7.16, 14.52], [1.58, 10.98, 14.52], [-4.43, 7.16, 14.52], [2.85, 9.18, 15.79], [-0.0, 0.9, 15.79], [0.0, 15.12, 15.95], [2.85, 11.08, 15.95], [-2.85, 4.93, 16.1], [-0.0, 5.15, 16.1], [-0.0, 2.02, 17.37], [2.85, 8.06, 17.37], [-1.43, 5.04, 17.37], [1.43, 13.1, 17.37], [-4.43, 6.95, 17.37], [1.58, 11.19, 17.37], [-1.27, 6.95, 17.37], [-1.58, 3.13, 17.37], [-0.0, 13.21, 18.64], [-2.85, 4.93, 18.64], [2.85, 11.08, 18.8], [0.0, 15.12, 18.8], [-0.0, 0.9, 18.95], [2.85, 9.18, 18.95], [-2.85, 6.05, 20.22], [-0.0, 12.09, 20.22], [1.43, 9.07, 20.22], [4.28, 9.07, 20.22], [-1.58, 2.91, 20.22], [-1.27, 7.16, 20.22], [1.58, 10.98, 20.22], [-4.43, 7.16, 20.22], [2.85, 9.18, 21.49], [0.0, 8.96, 21.49], [-0.0, 15.12, 21.65], [2.85, 11.08, 21.65], [-2.85, 4.93, 21.8], [-0.0, 13.21, 21.8], [-0.0, 10.05, 23.11], [2.86, 7.98, 23.0], [-1.43, 5.05, 23.07], [1.41, 13.11, 23.08], [-4.46, 6.94, 23.06], [1.56, 11.2, 23.03], [-1.26, 6.92, 23.08], [-1.59, 3.15, 23.05], [-0.0, 13.18, 24.43], [-2.88, 4.93, 24.35], [2.81, 11.12, 24.4], [-0.0, 15.05, 24.56], [0.0, 8.88, 24.72], [2.87, 9.22, 24.48], [-2.98, 6.03, 26.01], [0.0, 12.15, 26.21], [1.55, 8.94, 25.73], [4.18, 9.06, 25.74], [-1.63, 2.98, 25.85], [-1.38, 7.16, 25.86], [1.46, 10.79, 25.81], [-4.38, 7.3, 25.76], [2.91, 9.2, 27.1], [2.72, 11.1, 27.11], [1.97, 12.76, 27.29], [-3.79, 10.16, 40.57], [1.91, 5.82, 40.07], [0.01, 0.39, 39.52], [0.0, 3.82, 39.33], [0.01, 6.54, 38.64], [-3.79, 9.95, 38.25], [1.9, 4.1, 37.36], [0.0, 15.46, 36.91], [0.01, 2.01, 36.26], [0.0, 5.51, 35.99], [-3.8, 8.2, 35.33], [1.91, 3.47, 34.98], [1.91, 5.65, 34.04], [0.0, 0.91, 33.69], [0.0, 3.6, 33.01], [-3.82, 7.1, 32.72], [-3.78, 9.77, 32.1], [1.96, 5.05, 31.69], [0.01, 15.36, 30.67], [0.01, 2.41, 30.49], [0.01, 5.28, 29.86], [-3.63, 8.74, 29.32], [1.75, 3.37, 29.18], [1.6, 6.99, 28.43], [0.01, 10.16, 40.57], [0.01, 13.88, 40.07], [-1.89, 8.46, 39.52], [-1.9, 11.88, 39.33], [3.81, 6.54, 38.64], [0.01, 9.95, 38.25], [0.0, 12.16, 37.36], [-1.9, 7.4, 36.91], [-1.89, 10.07, 36.26], [3.8, 5.51, 35.99], [0.0, 8.2, 35.33], [0.01, 11.53, 34.98], [0.01, 13.71, 34.04], [-1.9, 8.97, 33.69], [-1.88, 11.68, 33.03], [0.01, 7.1, 32.77], [0.0, 9.79, 32.19], [0.01, 13.14, 31.57], [-1.9, 7.23, 30.79], [-1.91, 10.7, 30.44], [3.78, 5.39, 29.38], [0.0, 8.78, 29.67], [0.01, 11.37, 29.1], [0.01, 15.27, 28.29], [3.81, 10.16, 40.57], [-1.89, 5.82, 40.07], [1.91, 8.46, 39.52], [1.9, 11.88, 39.33], [-3.79, 6.54, 38.64], [3.81, 9.95, 38.25], [-1.9, 4.1, 37.36], [1.9, 7.4, 36.91], [1.91, 10.07, 36.26], [-3.8, 5.51, 35.99], [3.81, 8.2, 35.33], [-1.89, 3.47, 34.98], [-1.89, 5.65, 34.04], [1.91, 8.97, 33.69], [1.89, 11.68, 33.03], [3.83, 7.1, 32.72], [3.78, 9.77, 32.1], [-1.95, 5.05, 31.69], [1.91, 7.23, 30.79], [1.92, 10.69, 30.43], [-3.77, 5.39, 29.39], [3.65, 8.74, 29.32], [-1.74, 3.37, 29.18], [-1.58, 6.99, 28.43]], "relaxed_positions_A": [[-2.0, 12.61, 7.43], [-2.69, 11.06, 7.76], [-2.77, 9.26, 7.63], [2.95, 5.98, 8.63], [-0.22, 4.13, 8.68], [-4.13, 8.95, 8.91], [-1.53, 8.94, 9.05], [-1.49, 10.8, 9.09], [4.38, 7.2, 8.94], [1.48, 2.97, 8.69], [1.4, 7.17, 8.84], [-2.92, 9.21, 10.25], [0.07, 0.91, 9.97], [0.06, 15.05, 10.12], [-2.83, 11.1, 10.39], [2.86, 4.9, 10.38], [0.0, 5.12, 10.35], [0.01, 1.99, 11.63], [-2.85, 7.97, 11.73], [-1.41, 13.12, 11.67], [1.42, 5.05, 11.66], [1.26, 6.92, 11.66], [1.56, 3.14, 11.69], [4.46, 6.94, 11.68], [-1.56, 11.19, 11.74], [0.0, 13.21, 12.94], [2.85, 4.93, 12.94], [-2.85, 11.08, 13.1], [0.0, 15.12, 13.1], [0.0, 0.9, 13.25], [-2.85, 9.18, 13.25], [2.85, 6.05, 14.52], [0.0, 12.09, 14.52], [-4.28, 9.07, 14.52], [-1.43, 9.07, 14.52], [-1.58, 10.98, 14.52], [4.43, 7.16, 14.52], [1.58, 2.91, 14.52], [1.27, 7.16, 14.52], [-2.85, 9.18, 15.79], [0.0, 8.96, 15.79], [0.0, 7.05, 15.95], [-2.85, 11.08, 15.95], [2.85, 4.93, 16.1], [0.0, 13.21, 16.1], [0.0, 10.08, 17.37], [-2.85, 8.06, 17.37], [-1.43, 13.1, 17.37], [1.43, 5.04, 17.37], [1.27, 6.95, 17.37], [1.58, 3.13, 17.37], [4.43, 6.95, 17.37], [-1.58, 11.19, 17.37], [0.0, 5.15, 18.64], [2.85, 4.93, 18.64], [-2.85, 11.08, 18.8], [0.0, 7.05, 18.8], [0.0, 8.96, 18.95], [-2.85, 9.18, 18.95], [2.85, 6.05, 20.22], [0.0, 4.03, 20.22], [-4.28, 9.07, 20.22], [-1.43, 9.07, 20.22], [-1.58, 10.98, 20.22], [4.43, 7.16, 20.22], [1.58, 2.91, 20.22], [1.27, 7.16, 20.22], [-2.85, 9.18, 21.49], [0.0, 0.9, 21.49], [0.0, 7.05, 21.65], [-2.85, 11.08, 21.65], [2.85, 4.93, 21.8], [0.0, 5.15, 21.8], [0.0, 2.04, 23.06], [-2.85, 7.98, 23.01], [-1.41, 13.1, 23.09], [1.43, 5.05, 23.08], [1.26, 6.93, 23.08], [1.58, 3.15, 23.05], [4.46, 6.94, 23.07], [-1.56, 11.2, 23.04], [0.0, 5.11, 24.39], [2.88, 4.93, 24.36], [-2.81, 11.11, 24.42], [0.0, 6.97, 24.61], [0.0, 1.09, 24.77], [-2.86, 9.21, 24.5], [2.98, 6.02, 26.05], [0.0, 4.02, 26.01], [-4.18, 9.04, 25.75], [-1.55, 8.94, 25.75], [-1.48, 10.8, 25.82], [4.38, 7.28, 25.77], [1.62, 2.97, 25.86], [1.39, 7.16, 25.85], [-2.93, 9.19, 27.12], [-2.74, 11.08, 27.13], [-2.03, 12.74, 27.34], [-2.0, 4.55, 7.43], [3.01, 11.06, 7.76], [2.93, 9.26, 7.63], [-2.75, 5.98, 8.63], [-0.22, 12.19, 8.68], [1.57, 8.95, 8.91], [4.17, 8.94, 9.05], [-1.49, 2.74, 9.09], [-1.32, 7.2, 8.94], [1.48, 11.03, 8.69], [-4.3, 7.17, 8.84], [2.78, 9.21, 10.25], [0.07, 8.97, 9.97], [0.06, 6.99, 10.12], [2.87, 11.1, 10.39], [-2.84, 4.9, 10.38], [0.0, 13.18, 10.35], [0.01, 10.05, 11.63], [2.85, 7.97, 11.73], [-1.41, 5.06, 11.67], [1.42, 13.11, 11.66], [-4.44, 6.92, 11.66], [1.56, 11.2, 11.69], [-1.24, 6.94, 11.68], [-1.56, 3.13, 11.74], [0.0, 5.15, 12.94], [-2.85, 4.93, 12.94], [2.85, 11.08, 13.1], [0.0, 7.05, 13.1], [0.0, 8.96, 13.25], [2.85, 9.18, 13.25], [-2.85, 6.05, 14.52], [0.0, 4.03, 14.52], [1.43, 9.07, 14.52], [4.28, 9.07, 14.52], [-1.58, 2.91, 14.52], [-1.27, 7.16, 14.52], [1.58, 10.98, 14.52], [-4.43, 7.16, 14.52], [2.85, 9.18, 15.79], [0.0, 0.9, 15.79], [0.0, 15.12, 15.95], [2.85, 11.08, 15.95], [-2.85, 4.93, 16.1], [0.0, 5.15, 16.1], [0.0, 2.02, 17.37], [2.85, 8.06, 17.37], [-1.43, 5.04, 17.37], [1.43, 13.1, 17.37], [-4.43, 6.95, 17.37], [1.58, 11.19, 17.37], [-1.27, 6.95, 17.37], [-1.58, 3.13, 17.37], [0.0, 13.21, 18.64], [-2.85, 4.93, 18.64], [2.85, 11.08, 18.8], [0.0, 15.12, 18.8], [0.0, 0.9, 18.95], [2.85, 9.18, 18.95], [-2.85, 6.05, 20.22], [0.0, 12.09, 20.22], [1.43, 9.07, 20.22], [4.28, 9.07, 20.22], [-1.58, 2.91, 20.22], [-1.27, 7.16, 20.22], [1.58, 10.98, 20.22], [-4.43, 7.16, 20.22], [2.85, 9.18, 21.49], [0.0, 8.96, 21.49], [0.0, 15.12, 21.65], [2.85, 11.08, 21.65], [-2.85, 4.93, 21.8], [0.0, 13.21, 21.8], [0.0, 10.05, 23.12], [2.85, 7.98, 23.01], [-1.43, 5.05, 23.08], [1.41, 13.1, 23.09], [-4.46, 6.94, 23.07], [1.56, 11.2, 23.04], [-1.26, 6.93, 23.08], [-1.58, 3.15, 23.05], [0.0, 13.17, 24.43], [-2.88, 4.93, 24.36], [2.81, 11.11, 24.42], [0.0, 15.05, 24.57], [0.0, 8.9, 24.73], [2.86, 9.21, 24.5], [-2.97, 6.02, 26.05], [-0.0, 12.13, 26.22], [1.55, 8.94, 25.75], [4.18, 9.04, 25.74], [-1.62, 2.97, 25.86], [-1.39, 7.16, 25.85], [1.48, 10.8, 25.82], [-4.38, 7.28, 25.77], [2.94, 9.19, 27.12], [2.75, 11.08, 27.13], [2.03, 12.74, 27.35], [-3.8, 10.17, 40.65], [1.9, 5.84, 40.14], [0.01, 0.41, 39.59], [0.0, 3.84, 39.41], [0.01, 6.56, 38.72], [-3.8, 9.97, 38.32], [1.9, 4.12, 37.43], [0.0, 15.47, 36.99], [0.0, 2.03, 36.34], [0.0, 5.53, 36.06], [-3.8, 8.22, 35.41], [1.9, 3.48, 35.06], [1.9, 5.66, 34.12], [0.0, 0.93, 33.77], [0.0, 3.61, 33.08], [-3.82, 7.12, 32.8], [-3.77, 9.78, 32.18], [1.97, 5.06, 31.77], [0.0, 15.33, 30.73], [0.0, 2.42, 30.52], [0.0, 5.27, 29.96], [-3.64, 8.72, 29.32], [1.76, 3.37, 29.23], [1.58, 6.96, 28.51], [0.01, 10.17, 40.65], [0.0, 13.9, 40.14], [-1.89, 8.47, 39.59], [-1.9, 11.9, 39.41], [3.81, 6.56, 38.72], [0.0, 9.97, 38.32], [0.0, 12.18, 37.43], [-1.9, 7.41, 36.99], [-1.9, 10.09, 36.34], [3.8, 5.53, 36.06], [0.0, 8.22, 35.41], [0.0, 11.54, 35.06], [0.0, 13.72, 34.12], [-1.9, 8.99, 33.77], [-1.88, 11.71, 33.11], [0.0, 7.11, 32.83], [0.0, 9.81, 32.24], [0.0, 13.14, 31.65], [-1.92, 7.21, 30.84], [-1.9, 10.67, 30.46], [3.81, 5.36, 29.44], [0.0, 8.75, 29.75], [0.0, 11.32, 29.07], [0.0, 15.2, 28.34], [3.81, 10.17, 40.65], [-1.9, 5.84, 40.14], [1.91, 8.47, 39.59], [1.9, 11.9, 39.41], [-3.8, 6.56, 38.72], [3.8, 9.97, 38.32], [-1.9, 4.12, 37.43], [1.9, 7.41, 36.99], [1.9, 10.09, 36.34], [-3.8, 5.53, 36.06], [3.8, 8.22, 35.41], [-1.9, 3.48, 35.06], [-1.9, 5.66, 34.12], [1.9, 8.99, 33.77], [1.89, 11.71, 33.11], [3.83, 7.12, 32.8], [3.77, 9.78, 32.18], [-1.97, 5.06, 31.77], [1.93, 7.21, 30.84], [1.91, 10.67, 30.46], [-3.8, 5.36, 29.44], [3.64, 8.72, 29.32], [-1.75, 3.37, 29.23], [-1.58, 6.96, 28.51]], "largest_force_eV_per_A": 0.043}, "notes_on_the_results": {"warnings": ["MgAl₂O₄'s bare levels, and so the dipole, are those of its partly filled plane, and may be far from a real surface's. So may the line-up, where the crystals hardly bond."]}, "run_times": ["structure search with the learned potential PET-MAD and D3 (268 atoms): 627 s on 16 vCPUs (Intel Xeon).", "r²SCAN+rVV10 potentials and edges of a bulk crystal in our DFT code (14 atoms): 4 s on 16 vCPUs (AMD EPYC).", "HSE06 band edges of a bulk crystal in our DFT code (14 atoms): 11 s on 16 vCPUs (Intel Xeon).", "r²SCAN+rVV10 relaxation of a slab in our DFT code, 3 runs (72 to 268 atoms): 82 to 919 s each on 16 vCPUs (Intel Xeon).", "r²SCAN+rVV10 single point of a slab in our DFT code (268 atoms): 333 s on 60 vCPUs (AMD EPYC).", "r²SCAN+rVV10 single point of a slab in our DFT code, 2 runs (72 to 196 atoms): 79 to 333 s each on 16 vCPUs (Intel Xeon)."]}